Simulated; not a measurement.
{"formula": "Sr6Ga2RuO12", "space_group": "C2/m", "property": "phonon spectrum", "method": {"name": "harmonic phonons by finite displacements in r²SCAN", "program": "The DFT code for the forces and phonopy 4.13 for the interpolation, with our own scripts for the force constants and sums", "known_error": "In our tests of r²SCAN on magnetic insulators, mostly with a U, the highest optical frequency at Γ, without any longitudinal shift, was typically 1% from the measured one and at worst 35% (17 crystals), and the entropy, which lacks the spins' part, up to 22% too low (4)."}, "notes": ["The force constants are from frozen waves at 8 distinct wavevectors, on a superlattice that is at least 11 Å across.", "Its magnetic state has less symmetry than its space group, as has any distortion that comes with it, which can split modes, and where it makes two kinds of one named point, the softer is listed.", "The sums over the modes are given whether or not the crystal survives to each temperature, and leave out anharmonicity, thermal expansion and the spins' part.", "An instability between the calculated wavevectors could be missed, as could a weak one to a uniform strain.", "The Debye temperature is that of a Debye spectrum with the same mean frequency, and can lie far from the usual one, which rests on the sound waves.", "The dispersion's lines are in the reciprocal axes of the conventional cell, and run from Γ up to the wave that doubles the primitive cell. A point with * is interpolated, which is least sure for the lowest branches, and can make a real mode imaginary. The moments make some equivalent directions unlike. Each line is only one of those, and its indices don't say which. Without the LO–TO splitting, its longitudinal modes may be too low at ζ = 0, and any interpolated point is less sure.", "Wavevectors q are in the reciprocal axes of the conventional cell.", "The remaining notes are on the crystal's structure and ground state.", "r²SCAN can choose the wrong magnetic order, or give one to a crystal that really has none."], "caution": "Some of these results are doubtful; see the notes after them.", "structure": {"cell": {"a": 16.57, "b": 5.521, "c": 6.813, "beta": 113.8}, "sites": [["Sr", "4i", 0.1244, 0, 0.7182], ["Sr", "4i", 0.2196, 0, 0.2877], ["Sr", "4i", 0.4522, 0, 0.7078], ["Ga", "4i", 0.3301, 0, 0.999], ["Ru", "2a", 0, 0, 0], ["O", "4e", 0.25, 0.25, 0], ["O", "4i", 0.0522, 0, 0.3137], ["O", "4i", 0.2855, 0, 0.6819], ["O", "4i", 0.3907, 0, 0.3169], ["O", "8j", 0.0808, 0.2445, 0.9995]], "relaxed_in": "r²SCAN", "starting_structure": "a guess, made by putting other elements into another crystal's structure, and relaxing or resizing it with learned potentials"}, "values": {"has_imaginary_modes": false, "highest_frequency_cm-1": 757, "optical_frequencies_at_gamma_cm-1": [96, 98, 103, 105, 108, 113, 118, 119, 123, 125, 145, 147, 148, 149, 155, 159, 160, 166, 179, 181, 182, 185, 201, 203, 218, 224, 226, 231, 232, 245, 245, 246, 265, 273, 283, 293, 298, 309, 322, 356, 360, 371, 381, 387, 398, 400, 418, 431, 438, 472, 493, 498, 532, 549, 555, 582, 623, 668, 723, 755], "frequencies_at_zone_boundary_cm-1": {"q = (1, 0, 0)": [61, 65, 71, 71, 91, 102, 107, 108, 112, 115, 118, 119, 126, 131, 139, 141, 151, 153, 154, 160, 163, 172, 183, 187, 202, 205, 209, 211, 215, 219, 230, 235, 242, 245, 263, 269, 269, 274, 286, 303, 330, 344, 348, 350, 367, 387, 389, 397, 410, 410, 413, 454, 470, 485, 496, 534, 541, 549, 601, 626, 680, 703, 757], "q = (0, 0, 1/2)": [67, 70, 94, 95, 96, 97, 105, 110, 110, 115, 122, 124, 134, 142, 143, 147, 151, 153, 159, 169, 173, 178, 179, 180, 180, 189, 196, 216, 223, 224, 227, 240, 245, 246, 251, 256, 260, 286, 286, 297, 308, 316, 358, 372, 379, 385, 389, 400, 413, 418, 437, 444, 453, 485, 499, 513, 549, 580, 590, 623, 668, 721, 754], "q = (1, 0, 1/2)": [76, 78, 81, 84, 93, 104, 107, 108, 108, 117, 120, 129, 136, 138, 140, 142, 148, 155, 160, 161, 164, 170, 174, 187, 188, 195, 199, 206, 213, 214, 221, 235, 240, 252, 263, 270, 274, 274, 284, 287, 328, 340, 347, 351, 384, 385, 391, 399, 412, 420, 426, 444, 464, 484, 489, 525, 538, 578, 601, 625, 677, 706, 756], "q = (1/2, 1/2, 0)": [79, 86, 88, 100, 101, 102, 107, 107, 114, 117, 117, 128, 128, 130, 146, 148, 154, 157, 161, 166, 168, 173, 176, 182, 200, 209, 214, 225, 230, 243, 247, 250, 254, 255, 257, 266, 275, 298, 300, 309, 332, 333, 341, 353, 364, 387, 398, 399, 404, 411, 413, 449, 474, 493, 499, 529, 533, 591, 609, 647, 666, 706, 734], "q = (1/2, 1/2, 1/2)": [83, 96, 98, 98, 101, 103, 105, 111, 113, 116, 119, 124, 141, 145, 145, 150, 152, 158, 161, 163, 163, 170, 171, 182, 182, 200, 207, 212, 232, 243, 245, 246, 250, 255, 262, 274, 279, 296, 298, 304, 332, 334, 342, 360, 366, 379, 391, 404, 420, 427, 428, 442, 448, 496, 499, 509, 558, 592, 608, 642, 666, 706, 736]}, "dispersion_cm-1": {"(ζ, 0, 0)": {"ζ = 0": [0, 0, 0, 96, 98, 103, 105, 108, 113, 118, 119, 123, 125, 145, 147, 148, 149, 155, 159, 160, 166, 179, 181, 182, 185, 201, 203, 218, 224, 226, 231, 232, 245, 245, 246, 265, 273, 283, 293, 298, 309, 322, 356, 360, 371, 381, 387, 398, 400, 418, 431, 438, 472, 493, 498, 532, 549, 555, 582, 623, 668, 723, 755], "ζ = 1/2*": [34, 37, 64, 87, 92, 96, 103, 112, 113, 118, 119, 123, 127, 134, 144, 149, 151, 155, 158, 160, 167, 172, 176, 187, 189, 202, 206, 215, 218, 226, 234, 238, 243, 249, 253, 258, 272, 281, 286, 303, 322, 325, 353, 362, 364, 385, 388, 398, 401, 415, 424, 446, 471, 489, 497, 536, 540, 554, 591, 626, 672, 714, 756], "ζ = 1": [61, 65, 71, 71, 91, 102, 107, 108, 112, 115, 118, 119, 126, 131, 139, 141, 151, 153, 154, 160, 163, 172, 183, 187, 202, 205, 209, 211, 215, 219, 230, 235, 242, 245, 263, 269, 269, 274, 286, 303, 330, 344, 348, 350, 367, 387, 389, 397, 410, 410, 413, 454, 470, 485, 496, 534, 541, 549, 601, 626, 680, 703, 757]}, "(0, ζ, 0)": {"ζ = 0": [0, 0, 0, 96, 98, 103, 105, 108, 113, 118, 119, 123, 125, 145, 147, 148, 149, 155, 159, 160, 166, 179, 181, 182, 185, 201, 203, 218, 224, 226, 231, 232, 245, 245, 246, 265, 273, 283, 293, 298, 309, 322, 356, 360, 371, 381, 387, 398, 400, 418, 431, 438, 472, 493, 498, 532, 549, 555, 582, 623, 668, 723, 755], "ζ = 1/2*": [79, 80, 94, 97, 100, 102, 108, 110, 113, 114, 119, 120, 130, 134, 142, 151, 154, 158, 163, 165, 168, 172, 176, 182, 200, 210, 213, 225, 227, 238, 242, 247, 256, 261, 263, 269, 276, 291, 302, 309, 330, 335, 345, 355, 370, 387, 393, 398, 405, 408, 416, 453, 473, 491, 500, 529, 532, 595, 616, 634, 665, 712, 731], "ζ = 1": [61, 65, 71, 71, 91, 102, 107, 108, 112, 115, 118, 119, 126, 131, 139, 141, 151, 153, 154, 160, 163, 172, 183, 187, 202, 205, 209, 211, 215, 219, 230, 235, 242, 245, 263, 269, 269, 274, 286, 303, 330, 344, 348, 350, 367, 387, 389, 397, 410, 410, 413, 454, 470, 485, 496, 534, 541, 549, 601, 626, 680, 703, 757]}, "(0, 0, ζ)": {"ζ = 0": [0, 0, 0, 96, 98, 103, 105, 108, 113, 118, 119, 123, 125, 145, 147, 148, 149, 155, 159, 160, 166, 179, 181, 182, 185, 201, 203, 218, 224, 226, 231, 232, 245, 245, 246, 265, 273, 283, 293, 298, 309, 322, 356, 360, 371, 381, 387, 398, 400, 418, 431, 438, 472, 493, 498, 532, 549, 555, 582, 623, 668, 723, 755], "ζ = 1/4*": [43, 44, 82, 94, 98, 98, 104, 108, 112, 118, 120, 121, 124, 132, 146, 147, 149, 154, 156, 170, 174, 179, 182, 184, 188, 196, 201, 216, 218, 224, 230, 234, 244, 247, 249, 259, 269, 284, 289, 298, 308, 319, 357, 369, 378, 385, 386, 394, 406, 421, 425, 441, 470, 490, 494, 522, 549, 572, 583, 623, 668, 722, 754], "ζ = 1/2": [67, 70, 94, 95, 96, 97, 105, 110, 110, 115, 122, 124, 134, 142, 143, 147, 151, 153, 159, 169, 173, 178, 179, 180, 180, 189, 196, 216, 223, 224, 227, 240, 245, 246, 251, 256, 260, 286, 286, 297, 308, 316, 358, 372, 379, 385, 389, 400, 413, 418, 437, 444, 453, 485, 499, 513, 549, 580, 590, 623, 668, 721, 754]}}, "density_of_states": {"bin_width_cm-1": 40, "percent_of_modes": [0, 2, 15, 12, 11, 9, 10, 5, 6, 6, 6, 3, 4, 2, 2, 2, 2, 1, 2]}, "mean_frequency_cm-1": 287, "mean_frequency_by_element_cm-1": {"Sr": 136, "Ga": 231, "Ru": 278, "O": 373}, "debye_temperature_of_the_mean_frequency_K": 551, "widest_gap_cm-1": 15, "branch_groups": [{"branches": 53, "range_cm-1": [0, 474], "kinetic_energy_percent": {"O": 50, "Sr": 34, "Ga": 11}}, {"branches": 7, "range_cm-1": [484, 647], "kinetic_energy_percent": {"O": 93}}, {"branches": 1, "range_cm-1": [659, 680], "kinetic_energy_percent": {"O": 95}}, {"branches": 2, "range_cm-1": [695, 757], "kinetic_energy_percent": {"O": 95}}], "zero_point_energy_meV_per_atom": 53.4, "vibrational_free_energy_meV_per_atom": {"50 K": 53, "100 K": 51, "200 K": 39, "298 K": 19, "600 K": -82, "1000 K": -274}, "vibrational_entropy_J_per_K_mol_atoms": {"50 K": 1.6, "100 K": 6.4, "200 K": 16.1, "298 K": 23.8, "600 K": 39.5, "1000 K": 51.8}, "isochoric_heat_capacity_J_per_K_mol_atoms": {"50 K": 3.9, "100 K": 10.3, "200 K": 17.6, "298 K": 20.7, "600 K": 23.7, "1000 K": 24.5}, "isochoric_specific_heat_at_298_K_J_per_g_K": 0.455, "mean_on_site_force_constant_N_per_m": {"Sr": 108, "Ga": 256, "Ru": 631, "O": 157}, "rms_displacement_along_one_axis_at_298_K_Å": {"Sr": 0.081, "Ga": 0.063, "Ru": 0.058, "O": 0.091}, "rms_displacement_along_one_axis_at_0_K_Å": {"Sr": 0.04, "Ga": 0.035, "Ru": 0.03, "O": 0.06}, "rms_displacement_by_axis_at_298_K_Å": {"Sr": {"a": 0.086, "b": 0.087, "c": 0.071}, "Ga": {"a": 0.06, "b": 0.061, "c": 0.066}, "Ru": {"a": 0.054, "b": 0.055, "c": 0.063}, "O": {"a": 0.093, "b": 0.093, "c": 0.087}}}, "ground_state": {"method": "r²SCAN", "program": "dft", "energy_above_hull_meV_per_atom": 17, "magnetic_order": "antiferromagnetic"}, "notes_on_the_results": {"notes": ["With so small a gap the electrons are smeared by 0.15 eV, as a metal's are, which can put some of them across it.", "The band gap in r²SCAN is too small for Born charges, so the LO–TO splitting is left out near Γ, and the top of each band of modes may be too low. So may the highest frequency, and any gap between the bands may be too wide or not be real.", "The zone's boundary is listed only where a wave doubles the cell. The softest mode there has 71% of its kinetic energy on Sr, 16% on Ga and 13% on O, and moves the atoms mostly along b. Sr moves furthest.", "The forces are those of its calculated antiferromagnetic order at 0 K.", "The remaining notes are on the crystal's structure and ground state.", "In its magnetic order, a distortion strains the crystal by up to 0.7% and shifts atoms by up to 0.04 Å, which is averaged out in the structure that is given.", "Without a U, the gap in r²SCAN of a compound with moments on an open d shell can be several times too narrow.", "The ground state leaves out spin–orbit coupling, which is strong on Ru, and can change or remove the moments, and with them the order and any gap."]}, "run_times": {"this_property": ["r²SCAN single point, 308 runs (spin-polarised): from 73 s (42 atoms, 144 k-points) to 10 min (84 atoms, 72 k-points) on 16 vCPUs, summing to 22 h.", "phonopy, phonon spectrum and thermal properties from given force constants (21 atoms): 3 s on 4 vCPUs (AMD EPYC).", "phonopy, phonon density of states from given force constants (21 atoms): 3 s on 4 vCPUs (AMD EPYC).", "phonopy, phonon dispersion from given force constants (21 atoms): 2 s on 4 vCPUs (AMD EPYC).", "Together these used 350 vCPU-hours."]}}